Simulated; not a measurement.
{"film": "amorphous In–Ga oxide (In:Ga = 1:1)", "defect": "one added Cl", "series": "Added Cl atoms in amorphous In–Ga oxide (In:Ga = 1:1), from site to site", "method": "Plane-wave PAW DFT in our DFT code, at the one k-point (¼, ¼, ¼) and at the film's own fixed lattice. r²SCAN found the structures, with the middle of a smooth cutoff at 330 eV in the searches and then at 540 eV. HSE06, DD-PBE0 and HISS are single points at those structures, at 510 eV. DD-PBE0 has 1/ε∞ = 0.275 of exact exchange, by the film's calculated ε∞, and HISS is a double range-separated hybrid. An even number of electrons was relaxed without spin, and then tested for a lower magnetic state in r²SCAN, but not in the hybrids. \"HSE06, relaxed\" is no single point, but has each structure converged again in HSE06. At each charge DFT relaxed starting structures about the site. Where a first round of those gave a form of the wanted sort, with an even number of electrons, a learned potential proposed more. The lowest form of that sort was taken, which needn't be the lowest in the cell. Where hops were searched, it then settled, step by step, into any lower minimum that it reaches with its charge kept, either over less than 0.2 eV or, if that minimum is no hop away, by a way no higher than its lowest hop. The film wasn't annealed about it. Only the ion Cl⁻ was searched, between the film's atoms or in the place of an O that it pushes out. The first starts lay within about 3.5 Å of the chosen O, and were followed wherever they relaxed to. A hop moves the defect by over 1.5 Å, or changes which anions are bonded to each other. It keeps its charge all the way, and in r²SCAN has a barrier back of at least 0.15 eV. Ways on which the charge leaves for a band weren't aimed at, and don't count. A move of under 2.5 Å counts only if the ion both loses a metal and gains one. Changing places with an O was hardly searched. A hop may only cross the void that it's in, and leaving that can take several times as much, so the lowest doesn't show how mobile it is. A hop's barrier is r²SCAN's highest saddle over the start, with no zero-point energy or correction for images. Where it has several, those within 0.1 eV of that one were tested too, and some lower ones, as where its prefactor is large. Its rate adds the waiting time over any of them that lengthens the wait by a quarter or more in some method. An untested one may still be the slowest. A rate is along that one way, and counts no time in any minimum but the start. A hop's end may fall further. A single hop may be undone, so these aren't the activation energies of diffusion. Climbing-image nudged elastic bands (NEBs) ran towards the likeliest neighbouring minima. A saddle was sought at each hump, and any that converged was relaxed down both sides, until saddles, or NEBs with no hump, joined the two ends, or a few rounds had run. The lowest hops found are given, with each sort of end in turn. Rates are from harmonic transition-state theory with quantum modes and no thermal expansion, times Skodje and Truhlar's tunnelling factor for a parabolic barrier. A prefactor is one saddle's rate divided by exp(−barrier/kT), so it includes the zero-point energy, which the barrier leaves out. Every method's rate has r²SCAN's prefactor, in which any other mode within 15 cm⁻¹ of zero counts as 15. The modes are the whole cell's, at the lower cutoff. Structures and charges are r²SCAN's. A way that was still unjoined after a few rounds of NEBs was dropped, unless those put it under every joined hop, in which case more were run. In, Ga and Zn count as bonded to O, F or N within 2.65, 2.35 and 2.5 Å, and to Cl within 0.35 more. Two anions are bonded within 2.1 Å, or 2.3 with Cl. A metal's count of O leaves out an added O₂. Its bond to O is broken or made if it passes that length by 0.15 Å on both sides.", "film's_making": "The film is modelled by 8 cubic, periodic and stoichiometric cells of 180 atoms, with no surface and no hydrogen of their own. A learned potential cooled each from a melt, at 10 K/ps from 1,900 to 700 K, at no pressure. r²SCAN relaxed the cells to zero pressure, though a cube keeps a shear stress of about 1 GPa, and aged them: it put a vacancy (neutral, and +2) or a proton at each O, or a hydride beside each metal atom, relaxed, undid that and relaxed again, and kept any form that was over 0.04 eV lower with no O–O or metal–metal bond. A wider search can still find lower ones. A sputtered or ALD film isn't made so, and its structure may differ.", "known_errors": "At 14 sites of seven such defects in two compositions, r²SCAN's search was repeated with about twice the starts and paths. Two, of F and Cl in an O's place, found lower starts and hadn't ended. Of the others' 14 lowest barriers, eight stayed within 0.05 eV, and six fell, by 3 to 23%, so a lower hop is often missed. Converged again in cells four times as large, in r²SCAN at the lower cutoff, 13 barriers moved by 0.06 eV (root mean square; 4% of their mean), and one of them by about 20%. Another, which moves 26 atoms, didn't converge there. At the same structures, 94 r²SCAN barriers, none of them O₂'s, differed in VASP by 0.05 eV (root mean square; 4% of their mean), and the oxide ion's by 9%. Against the RPA at the same structures, 131 barriers of F, Cl, N₂ and the oxide ion differed by 8% in r²SCAN, 4% in HSE06, 5% in DD-PBE0 and 14% in HISS (root mean squares, over their mean of 1.3 eV). These defects' prefactors weren't tested, and nor was the harmonic approximation.", "lab_check": "We know of no measured barrier or rate that is surely this defect's, so these values are unchecked.", "cell": {"atoms": "In36 Ga36 O108", "side_Å": 13.14, "film's_density_g/cm³": 6.02}, "site": "cell 1, site 140, an O that was chosen at random, apart from its cell's others", "charges": [{"charge": "−1", "start": {"it_is": "a chloride ion", "its_anions": [{"atom": "Cl", "its_metals_(and_how_many_O_each_has)": "In at 2.59 Å (5 O), In at 2.85 Å (4 O), In at 2.97 Å (5 O)", "Bader_charge_e": -0.69}]}, "search": "21 relaxations at neighbouring places, 49 NEBs and 10 saddles, some of which may be the same", "hops": [{"hop": "Cl moves to another place", "its_move_Å": 2.6, "its_metals": {"kept": "In", "lost": "In2", "gained": "In2"}, "saddles_on_the_way": 5, "film's_change": {"furthest_move": "O by 2.94 Å", "move_over_0.5_Å": "10 O, 1 Cl, 4 Ga and 3 In", "bonds_broken": "9 In–O and 6 Ga–O", "bonds_made": "11 In–O and 4 Ga–O"}, "saddle": {"its_unstable_mode_moves_most": "O", "its_anions": [{"atom": "Cl", "its_metals_(and_how_many_O_each_has)": "In at 2.68 Å (5 O), In at 2.83 Å (6 O), In at 2.86 Å (5 O)", "Bader_charge_e": -0.71}], "moving_O's_metals": "Ga at 1.84 Å (4 O), In at 2.34 Å (6 O), In at 2.46 Å (5 O)", "atoms_within_3.5_Å_of_the_moving_O_xyz": "O 0.00 0.00 0.00; Ga -1.31 -1.09 -0.68; In -0.94 2.15 -0.09; In 1.46 0.96 1.73; O 1.35 2.15 0.06; Ga 1.34 1.48 -1.66; Ga -0.85 -1.10 2.24; O -2.24 -1.05 0.93; O -0.43 1.67 -2.15; O 0.31 -2.36 1.49; O -0.03 0.36 3.11; O -2.06 -0.65 -2.33; In 2.37 -2.22 0.78; O -0.53 2.79 1.88; O -2.89 1.65 -0.75; O -1.52 -2.86 -1.33", "imaginary_wavenumber_cm⁻¹": 93}, "end": {"it_is": "a chloride ion", "its_anions": [{"atom": "Cl", "its_metals_(and_how_many_O_each_has)": "In at 2.54 Å (5 O), In at 2.57 Å (6 O), In at 2.77 Å (4 O)", "Bader_charge_e": -0.67}]}, "end_over_the_start_eV": {"r²SCAN": 1.67, "HSE06": 1.63, "DD-PBE0": 1.62, "HISS": 1.62, "HSE06, relaxed": 1.6}, "barrier_eV": {"r²SCAN": 2.0, "HSE06": 1.96, "DD-PBE0": 1.96, "HISS": 2.02, "HSE06, relaxed": 1.96}, "barrier's_range_across_methods": {"eV": 0.07, "percent_of_their_mean": 3}, "zero-point_change_eV": 0.0, "other_saddles_that_slow_it": [{"over_r²SCAN's_highest_eV": {"r²SCAN": -0.09, "HSE06": -0.08, "DD-PBE0": -0.1, "HISS": -0.14}, "imaginary_wavenumber_cm⁻¹": 79, "zero-point_change_eV": 0.03, "prefactor_THz": {"100 °C": 36.0, "250 °C": 46.0, "400 °C": 51.0}}], "rates": {"100 °C": {"prefactor_THz": 60.0, "log10_of_the_rate_per_second": {"r²SCAN": -13.2, "HSE06": -12.7, "DD-PBE0": -12.8, "HISS": -13.6, "HSE06, relaxed": -12.7}, "range_in_decades": 0.9}, "250 °C": {"prefactor_THz": 65.0, "log10_of_the_rate_per_second": {"r²SCAN": -5.5, "HSE06": -5.1, "DD-PBE0": -5.2, "HISS": -5.7, "HSE06, relaxed": -5.1}, "range_in_decades": 0.6}, "400 °C": {"prefactor_THz": 68.0, "log10_of_the_rate_per_second": {"r²SCAN": -1.2, "HSE06": -0.9, "DD-PBE0": -1.0, "HISS": -1.4, "HSE06, relaxed": -1.0}, "range_in_decades": 0.4}}, "notes": ["Its rates count the other saddle given too, while the barrier and the prefactor beside them are those of r²SCAN's highest alone. A height over it is from single points at both saddles, as the search left them, with spin tested only at a narrow gap. Relaxed HSE06 takes HSE06's.", "Much of the cell rearranges on the way, so its barrier and prefactor may depend strongly on the cell's size."]}]}], "note_on_the_runs": "A run of rough relaxations has up to four, with the time of all and the steps of the longest.", "run_times": ["rough r²SCAN relaxations of a search, in our DFT code, 6 runs (181 atoms): 219 to 1,435 s each on 4 vCPUs (AMD EPYC, Intel Xeon).", "rough r²SCAN bands, with their saddles and descents, in our DFT code, 50 runs (181 atoms): 309 to 4,930 s each on 4 vCPUs (AMD EPYC, Intel Xeon).", "r²SCAN saddle search and single point, in our DFT code (181 atoms): 676 s on 8 vCPUs (Intel Xeon).", "single points in HSE06, DD-PBE0, HISS, with the search for lower states, in our DFT code, 2 runs (181 atoms): 50 to 55 s each on one H100.", "HSE06 saddle search and single point, in our DFT code (181 atoms): 35 s on one H100.", "r²SCAN relaxation and single point, in our DFT code (181 atoms): 530 s on 8 vCPUs (Intel Xeon).", "HSE06 relaxation and single point, in our DFT code (181 atoms): 27 s on one H100.", "the whole cell's rough r²SCAN force constants, by finite differences, in our DFT code, 3 runs (181 atoms): 215 to 235 s each on one H100.", "single points in r²SCAN, HSE06, DD-PBE0, HISS, with the search for lower states, in our DFT code, 2 runs (181 atoms): 43 to 47 s each on one H100."]}